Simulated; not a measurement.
{"property": "local vibrational modes of a defect", "host": "wurtzite GaN", "formula": "GaN", "defect": "Ca on a site of Ga paired with P on a site of N", "symbol": "Ca_Ga–P_N", "charge": "0", "space_group_of_the_host": "P6_3mc", "series": ["Local modes of P on a site of N paired with another defect, in wurtzite GaN", "Local modes of Ca_Ga–P_N in wurtzite GaN, by charge", "Local modes of Ca_Ga–P_N(0) across hosts"], "method": "Every value is calculated by DFT, and not measured, in the plane-wave PAW program VASP 6.6.1, and is in the meta-GGA r²SCAN unless it's under another method's name. The cell has 72 sites, on the lattice of r²SCAN in our DFT code, with one mean-value k-point, a cutoff of 500 eV and the PAW files Ca_sv_GW, Ga_d_GW, N_GW_new and P_GW. Each run began with a rough one in PBEsol. The form and spin that it starts from were the lowest at this charge in HSE06, in a search of many sites, shapes and spins in our DFT code, on an earlier build, in which this charge is stable for some Fermi levels. That leaves out states whose carrier spreads into the host's bands. Such a search misses a lower form in about 4% of cases. r²SCAN relaxed that start, and moved the light atom (P#1) by ±0.02 Å along three axes. The other force constants began as the perfect supercell's in r²SCAN, with guessed springs for new bonds. Those that a local mode needs were then calculated, by further moves along it, until at least 95% of it lay along calculated moves. That analysis is by our own code. To compare methods, the screened hybrid HSE06 and the GGAs PBEsol and RPBE were each set to relax the defect in that cell, and to move it there along the highest of those modes, up to three (only the highest of a degenerate set), allowing for a small change in their shape. All keep that one lattice. Each method's own would change its values. There is no dispersion term, spin–orbit coupling, temperature or zero-point expansion of the lattice.", "lab_check": "For modes of heavier atoms, r²SCAN passed a check against 45 measured lines in semiconductors, with none in an oxide. It found no mode for one. Its harmonic values of the rest were 2.0% off on average and 9% at worst, and its changes between defects in one host were 8% off, with the right sign in 269 of the 270 that were over 3%. HSE06 was about 2% off, and PBEsol and RPBE 3 to 4% too low. Over both H and heavier atoms, 45 isotope shifts were 4.6% off. Most of the measured lines were read in abstracts, reviews and tables, and no mode in a gap of the host's bands was among them.", "known_error": "In 95 defects in oxides, nitrides and other crystals with wide gaps, a cell of about twice this size changed local modes by 0.5% on average and 2.6% at most, but for one that relaxed otherwise. A 2×2×2 k-mesh changed those of about 120 defects by 0.2% on average and 3% at most. Harder PAW files at 950 eV changed 115 defects' modes by 0.5% on average and 7% at most. Moving every atom changed three defects' by at most 0.2%. A mode near a band's edge can count as local in one cell and not in another, and one can be missed if it's weakly localised, above all in a gap, or if it lies mostly on a displaced neighbour. Under 1,000 cm⁻¹ HSE06's values, which come from its forces, are now and then rough. ", "definitions": "A local mode here lies outside the perfect crystal's phonon bands (over 1% above their top, or in a gap and 2.5% clear of them), and has at least 30% of its kinetic energy on the light atoms and their neighbours. The defect's other atoms may have modes of their own, which are given apart, and only where they were calculated and lie over 2% above the bands. The point group is that of the atoms within about 3 Å of the defect, to 0.05 Å. Modes that it makes degenerate are given as one, at their mean, since the cell's shape and its k-points can split them, and can lower the point group too. Wavenumbers are harmonic unless they're called anharmonic, and are for each element's commonest isotope. Whether a mode shows in infrared absorption or Raman scattering isn't calculated. A light atom's force constants and own wavenumbers are with every other atom held, along its three principal axes, and aren't lines of a spectrum. Its quartiles are those of the wavenumbers among which its kinetic energy along that axis is shared once all atoms move. Inside the host's bands these are rough, since they rest mostly on the perfect crystal's force constants, and are no sharp lines. A small v is a vacancy.", "notes": ["In the search this charge was stable over less than 0.15 eV of Fermi levels in HSE06, so it may not occur in equilibrium."], "structure_in_r²SCAN": {"shape": "One Ca lies 0.55 Å from a 4-fold site of Ga, with 4 N at 2.18 to 2.59 Å and 1 P at 2.59 Å. One P lies on a 4-fold site of N, with 3 Ga at 2.21 Å and 1 Ca at 2.59 Å. Those two atoms are 2.59 Å apart.", "point_group": "C3v", "atoms_Å": {"P#1": "0.000 0.000 0.000", "Ga#2": "-1.843 -1.046 0.616", "Ga#3": "0.011 2.121 0.611", "Ga#4": "1.842 -1.053 0.616", "Ca#5": "0.016 -0.013 -2.592"}, "largest_force_left_eV/Å": 0.009}, "electrons_in_r²SCAN": {"net_spin_μB": 1, "moments_in_the_atoms'_spheres_μB": {"P#1": 0.34, "Ca#5": 0.05}, "least_gap_within_one_spin_at_the_k_point_eV": 0.5, "energies_of_other_net_spins_above_it_unrelaxed_eV": {"3 μB": 3.36}}, "top_of_the_host's_phonon_bands_in_r²SCAN": "742 cm⁻¹, from the force constants of a perfect cell of 156 sites. Those lack the long-range field of the longest longitudinal optical waves, which may lie higher, or in a gap. Without that field a gap among the optical bands can also close, and a mode in it then isn't listed.", "local_modes": [{"r²SCAN_wavenumber_cm⁻¹": 463, "degeneracy": 2, "split_in_this_cell_into_cm⁻¹": [464, 461], "lies": "in the gap between the host's phonon bands, from 342 to 538 cm⁻¹", "shares_of_its_kinetic_energy": {"P#1": 0.73, "Ga#3": 0.08, "Ga#2": 0.08, "Ga#4": 0.08}, "by_method_cm⁻¹": {"r²SCAN": 464, "HSE06": 461, "PBEsol": 449, "RPBE": 457}, "methods'_range_as_%_of_their_mean": 3.3}, {"r²SCAN_wavenumber_cm⁻¹": 378, "degeneracy": 1, "lies": "in the gap between the host's phonon bands, from 342 to 538 cm⁻¹", "motion": "It mainly stretches Ca#5–P#1.", "shares_of_its_kinetic_energy": {"P#1": 0.58, "Ca#5": 0.24, "Ga#4": 0.04, "Ga#2": 0.04, "Ga#3": 0.04}, "moves_for_a_longest_of_1": {"P#1": "0.00 -0.01 1.00", "Ga#2": "0.14 0.08 -0.06", "Ga#3": "0.00 -0.16 -0.06", "Ga#4": "-0.15 0.09 -0.07", "Ca#5": "-0.01 -0.01 -0.57"}, "changes_of_bonds_with_those_moves": {"P#1–Ga#2": -0.45, "P#1–Ga#3": -0.44, "P#1–Ga#4": -0.47, "P#1–Ca#5": 1.57}, "direction_of_P#1's_move": "0° from the c axis", "isotopes_in_r²SCAN": [{"change": "⁴⁴Ca in place of ⁴⁰Ca at Ca#5", "wavenumber_cm⁻¹": 375, "shift_cm⁻¹": -3.9}], "by_method_cm⁻¹": {"r²SCAN": 378, "HSE06": 368, "PBEsol": 377, "RPBE": 388}, "methods'_range_as_%_of_their_mean": 5.1}], "light_atoms_in_r²SCAN": [{"atom": "P#1", "neighbours_Å": {"Ga#2": 2.206, "Ga#3": 2.207, "Ga#4": 2.209, "Ca#5": 2.592}, "principal_axes": [{"axis": "-0.67 -0.74 0.00", "force_constant_eV/Å²": 20.2, "own_wavenumber_cm⁻¹": 421, "quartiles_cm⁻¹": [460, 460, 460]}, {"axis": "-0.74 0.67 0.01", "force_constant_eV/Å²": 19.9, "own_wavenumber_cm⁻¹": 418, "quartiles_cm⁻¹": [460, 460, 460]}, {"axis": "0.01 -0.01 1.00", "force_constant_eV/Å²": 11.5, "own_wavenumber_cm⁻¹": 318, "quartiles_cm⁻¹": [110, 380, 380]}]}], "bonds_by_method_Å": {"mean from P#1 to Ga#2, Ga#3 and Ga#4": {"r²SCAN": 2.208, "HSE06": 2.216, "PBEsol": 2.209, "RPBE": 2.207}}, "host_crystal": {"primitive_cell_Å": ["3.1839 0.0000 0.0000", "-1.5920 2.7574 0.0000", "0.0000 0.0000 5.1846"], "supercell_matrices": {"72 sites": [[-2, 1, 1], [2, -1, 1], [3, 3, 1]]}}, "run_times": ["r²SCAN relaxation, force constants and local modes, in VASP, in the small cell (72 atoms): 4,387 s on 16 vCPUs (AMD EPYC).", "HSE06 relaxation and displacements, in VASP, in the small cell (72 atoms): 5,440 s on 32 vCPUs (AMD EPYC).", "PBEsol relaxation and displacements, in VASP, in the small cell (72 atoms): 825 s on 16 vCPUs (AMD EPYC).", "RPBE relaxation and displacements, in VASP, in the small cell (72 atoms): 941 s on 16 vCPUs (AMD EPYC).", "r²SCAN single point at another spin, in VASP, in the small cell (72 atoms): 217 s on 16 vCPUs (AMD EPYC)."]}